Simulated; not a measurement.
{"formula": "Cs2MgMnH6", "space_group": "P-3m1", "property": "orbital make-up of the electronic states", "method": {"name": "r²SCAN, with Löwdin's projections of the states", "program": "our DFT code", "known_error": "In our tests on 61 crystals, our DFT code and VASP agreed within 0.05 eV on a centre and 1 point on a share nine times in ten, but another choice of orbitals often changes a share by 10 to 60% of itself, and typically moves a centre by 0.1 eV, or by 0.3 for an early metal's d and 0.7 for a metal's p."}, "notes": ["Our DFT code projects the states on free atoms' orbitals, made orthogonal by Löwdin's method, and our own script averages over energy, so counts and shares are approximate.", "A shell's centre is the mean energy of the middle 80% of its filled states, over all its element's atoms, and its marks are the means around their 10% and 90% points. Its count includes its share of the bonds, so a formally empty shell has one too.", "Energies are from the valence-band top, and states are counted down to −12 eV, or −17 for Cs 5p. A shell may have gaps between its marks, so its centre is a mean and needn't be a level. Weight in a distant band can pull a mark far out, and the centre too.", "The shares of the highest filled and the lowest empty state are means over any states that are degenerate with them. Those within 0.3 eV can differ, since a flatter band nearby can outweigh that state.", "The rest of the states lies in shells that aren't named, such as most elements' outer s, or in no orbital, as between the atoms. Most metals' empty p shells aren't projected on, so their neighbours' counts and shares take in part of that weight.", "The empty d shell of Cs isn't projected on, so the other atoms' shares take in part of that weight.", "These states are calculated without spin–orbit coupling, which would split Cs 5p.", "The remaining notes are on the crystal's structure and ground state.", "r²SCAN can choose the wrong magnetic order, or give one to a crystal that really has none."], "caution": "The crystal's structure or ground state is in some doubt; see the notes after the results.", "values": {"filled_shells": {"Cs 5p": {"electrons_per_atom": 6.0, "centre_eV": -10.03, "lower_mark_eV": -10.4, "upper_mark_eV": -9.6}, "Mn 3d": {"electrons_per_atom": 6.1, "centre_eV": -1.49, "lower_mark_eV": -4.1, "upper_mark_eV": -0.1}, "H 1s": {"electrons_per_atom": 1.5, "centre_eV": -4.13, "lower_mark_eV": -6.5, "upper_mark_eV": -3.4}}, "shares_within_0.3_eV_of_the_valence_band_top_percent": {"Mn 3d": 89, "H 1s": 2, "the rest": 9}, "shares_within_0.3_eV_of_the_conduction_band_bottom_percent": {"Mn 3d": 72, "H 1s": 2, "the rest": 26}, "shares_of_the_highest_filled_state_percent": {"Mn 3d": 90, "H 1s": 2, "the rest": 7}, "shares_of_the_lowest_empty_state_percent": {"Mn 3d": 62, "H 1s": 2, "the rest": 36}}, "structure": {"cell": {"a": 6.338, "c": 4.907}, "sites": [["Cs", "2d", "1/3", "2/3", 0.2663], ["Mg", "1a", 0, 0, 0], ["Mn", "1b", 0, 0, 0.5], ["H", "6i", 0.1251, 0.8749, 0.7061]], "relaxed_in": "r²SCAN", "starting_structure": "a guess, made by putting other elements into another crystal's structure, and relaxing or resizing it with learned potentials"}, "ground_state": {"method": "r²SCAN", "program": "our DFT code", "energy_above_hull_meV_per_atom": 7, "magnetic_order": "antiferromagnetic"}, "notes_on_the_results": {"notes": ["The highest energy at which Cs 5p holds most of the states is −9.67 eV, and the next band begins 2.10 eV above that.", "The remaining notes are on the crystal's structure and ground state.", "In its magnetic order, a distortion strains the crystal by up to 0.9% and shifts atoms by up to 0.03 Å, which is averaged out in the structure that is given.", "Without a U, the gap in r²SCAN of a compound with moments on an open d shell can be several times too narrow."]}, "run_times": {"this_property": ["Our DFT code, r²SCAN single point with density of states (20 atoms, 5×5×5 k-mesh, 11×11×11 k-mesh for the density of states, spin-polarised): 69 s on 16 vCPUs (AMD EPYC)."]}}